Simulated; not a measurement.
{"formula": "MgP2", "space_group": "P2_1/c", "property": "band gap", "method": {"name": "HSE06, without phonons or spin–orbit coupling, but for the values that name the coupling", "program": "dft", "known_error": "In our tests on 150 semiconductors to which it gave 1 to 4 eV, HSE06 missed the measured gap by 0.3 eV on average, and was up to about 1 eV too narrow in ionic ones."}, "notes": ["HSE06's band edges were sought on its k-mesh, at points where the ground state's bands lie at or near their edges, and where its own levels pointed to a narrower gap. So a place that symmetry doesn't fix is usually taken from those bands, and is only rough.", "Coordinates of k are in the reciprocal axes of the conventional cell."], "values": {"band_gap_eV": 1.47, "gap_type": "indirect", "valence_top_at": "near k = (0, 0.41, 0)", "conduction_bottom_at": "Γ", "least_direct_gap_eV": 1.5, "least_direct_gap_at": "Γ", "band_gap_with_spin_orbit_eV": 1.47}, "structure": {"cell": {"a": 9.38, "b": 7.635, "c": 7.937, "beta": 102.34}, "sites": [["Mg", "4e", 0.0742, 0.2468, 0.3912], ["Mg", "4e", 0.3897, 0.6004, 0.2243], ["P", "4e", 0.0945, 0.7368, 0.901], ["P", "4e", 0.2321, 0.5267, 0.4498], ["P", "4e", 0.2464, 0.5164, 0.9161], ["P", "4e", 0.3679, 0.5625, 0.7109]], "relaxed_in": "r²SCAN", "starting_structure": "a guess, made by putting other elements into another crystal's structure, and relaxing or resizing it with learned potentials"}, "ground_state": {"method": "r²SCAN", "program": "dft", "energy_above_hull_meV_per_atom": 64, "band_gap_eV": 1.0, "magnetic_order": "none"}, "notes_on_the_results": {"notes": ["Spin–orbit coupling doesn't change the gap in r²SCAN on this structure, and so is taken not to change HSE06's."]}, "run_times": {"this_property": ["HSE06 single point with band energies (24 atoms, 30 k-points, bands at 4 k-points): 31 s on 32 vCPUs (AMD EPYC).", "r²SCAN+SOC single point with band energies (24 atoms, 3×3×3 k-mesh, with a search for the band edges over many further k-points): 22 s on 16 vCPUs (AMD EPYC).", "Together these used 22 vCPU-minutes.", "Of these, the runs added for a study of the band edges with spin–orbit coupling (methods run: r²SCAN+SOC) used 5.9 vCPU-minutes.", "A calculation may also rest on runs that weren't added for it."]}}